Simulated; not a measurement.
{"formula": "Ba4GaSb", "space_group": "Pnma", "property": "magnetic ground state among collinear orders", "method": {"name": "r²SCAN", "program": "dft", "known_error": "On metals with no moment on V to Ni or in an f shell in our tests, it told rightly whether a magnet has a net moment or is an antiferromagnet in 4 of 7, gave moments to 7 of 18 that have no magnetic order, and made weak magnets' moments several times too large. Its competing phases and elements may have used any of our builds. Put on one zero, their energies agreed within 0.13 meV per atom in nine of ten, but about one magnetic run in fifty ended in another state."}, "notes": ["The values leave out spin–orbit coupling."], "caution": "Some of these results are doubtful; see the notes after them.", "values": {"magnetic_order": "none", "kind_of_order_is_decided_in_this_method": true, "net_moment_μB_per_formula_unit": 0.0}, "structure": {"cell": {"a": 8.905, "b": 5.469, "c": 20.899}, "sites": [["Ba", "4c", 0.0184, 0.25, 0.2207], ["Ba", "4c", 0.0235, 0.25, 0.9385], ["Ba", "4c", 0.1309, 0.25, 0.4351], ["Ba", "4c", 0.1455, 0.25, 0.6513], ["Ga", "4c", 0.2377, 0.25, 0.0702], ["Sb", "4c", 0.2697, 0.25, 0.8102]], "relaxed_in": "r²SCAN", "starting_structure": "a guess, made by putting other elements into another crystal's structure, and relaxing or resizing it with learned potentials"}, "ground_state": {"method": "r²SCAN", "program": "dft", "energy_above_hull_meV_per_atom": 0}, "notes_on_the_results": {"notes": ["No moments survive from a start with parallel spins.", "The ground state's bands, in r²SCAN, touch or overlap only slightly, and that functional can close a real gap."]}}